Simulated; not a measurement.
{"material": "P-4m2 AlInAs₂(112) [zincblende (110)] on Imma NiFe₂O₄(100) [spinel (110)]", "family": "junctions of semiconductors and insulators", "design": {"substrate": "NiFe2O4", "film": "AlInAs2", "fit": 1}, "method": "One abrupt interface between two stoichiometric slabs in vacuum, at 0 K, with the film strained to the substrate. Indices are on the axes of each space group's standard setting. Each crystal was relaxed beforehand in r²SCAN+rVV10 in VASP. The learned potential PET-MAD ranked its faces and endings, and with D3 chose the arrangement, and but for magnetic metals and some other magnets set the film's thinning and inner displacements and each slab's far face, which DFT holds as they are. r²SCAN+rVV10 in our DFT code (PAW, 480 eV, dipole correction) relaxed up to 6 Å on each side of the interface, and the same atoms of each slab alone, for up to three pairs of endings. The values are those of the pair with the highest work of separation less the cost of its two cuts, which is the potential's less what the bare slabs gain in DFT. Band edges are those of the unstrained bulk crystals in HSE06, plus any spin–orbit shift from r²SCAN in VASP, lined up by the atoms' potentials in each slab's middle, and followed to the interface along any field there.", "check_against_measurements": {"summary": "The valence offsets were compared with published measurements on 103 pairs, whatever face was measured, and the conduction offsets on 40, many of them derived from measured gaps. They were 0.91 and 0.93 eV off (root mean square). Half of the valence offsets were within 0.38 eV, but 19 missed by over 1 eV, and the worst by 3.9 eV. Sorted afterwards, those with a face that is said to be made neutral by a partly filled plane, or with a warning of a field, did no better than predicting no change, and those with a gap of over 6 eV were about 1.2 eV off. The work and the dipole are unchecked. About a fifth of the library was added after this comparison: most of its magnets, ordered alloys and semimetals, every crystal of over 24 atoms, and those with Pr, Nd or a noble gas.", "properties": {"valence offset": {"bar": "missed, with a mean error in a change of 0.92 eV, against a bar of 0.35 and 1.76 for predicting no change", "least_change_taken_as_resolved": "0.95 eV"}, "conduction offset": {"bar": "missed, with a mean error in a change of 0.70 eV, against a bar of 0.35 and 1.42 for predicting no change", "least_change_taken_as_resolved": "0.95 eV"}}}, "warnings": ["HSE06 can miss a magnet's gap by over 1 eV. It makes those of iron(III)'s and chromium(III)'s oxides too wide, and those of manganese(II)'s compounds too narrow.", "NiFe₂O₄ is an ordered cell, which stands for a crystal whose mixed atoms are usually disordered.", "AlInAs₂ is a small ordered cell, which stands for a crystal whose mixed atoms are usually disordered. Its gap and band edges may differ from a random one's by a few tenths of an eV.", "Nothing tests how far the two crystals would react in time, or whether this interface could be grown. Other faces, endings or oxygen contents can give very different values."], "caution": "Some of these results are doubtful; see the notes after them.", "substrate": {"formula": "NiFe2O4", "space_group": "Imma", "lattice_lengths_A": [5.864, 5.865, 8.24], "face": "(100)", "cells_in_the_ending": 1, "outer_planes_before_relaxing": "FeO₂, Ni₂Fe₂O₄ at 1.5 Å, Fe₂O₄ at 3.0 Å (the cut goes through a plane of Fe₂O₄, and leaves it partly filled, with FeO₂)", "on_the_relaxed_bare_face": "each element's outermost atom lies at a depth of 0.0 Å for O, 0.2 Å for Fe and 1.5 Å for Ni", "hse06_gap_eV": 2.51, "r2scan_rvv10_gap_without_spin_orbit_coupling_eV": 0.65, "spin_orbit_coupling_included": false, "bare_ionisation_energy_eV": 6.81, "bare_electron_affinity_eV": 4.3}, "film": {"formula": "AlInAs2", "space_group": "P-4m2", "lattice_lengths_A": [4.14, 4.14, 5.898], "face": "(112)", "cells_in_the_ending": 1, "outer_planes_before_relaxing": "AlInAs₂, AlInAs₂ at 2.2 Å", "on_the_relaxed_bare_face": "each element's outermost atom lies at a depth of 0.0 Å for As, 0.7 Å for In and 0.8 Å for Al", "note": "The lattice lengths are the unstrained crystal's, and the bare levels the strained film's.", "hse06_gap_eV": 1.4, "r2scan_rvv10_gap_without_spin_orbit_coupling_eV": 1.22, "spin_orbit_coupling_included": true, "bare_ionisation_energy_eV": 5.34, "bare_electron_affinity_eV": 3.94}, "fit": "1 cell of AlInAs₂(112) on 1 of NiFe₂O₄(100), with [1-10] along [010], in 48.3 Å² and 156 atoms; the film is strained by +0.2% and −0.9% in the plane and +0.2% along its normal", "values": {"valence_offset_eV": 1.12, "conduction_offset_eV": 0.0, "work_of_separation_J_per_m2": 1.66, "shortest_distance_across_A": 1.77, "interface_dipole_eV": -0.36, "alignment": "between types I and II, as the two conduction edges are nearly level"}, "standard_errors": {}, "definitions": {"valence_offset_eV": "The film's valence edge less the substrate's.", "conduction_offset_eV": "The film's conduction edge less the substrate's.", "work_of_separation_J_per_m2": "The energy to part the interface into two relaxed slabs, with the film still strained.", "shortest_distance_across_A": "The shortest distance between an atom of the substrate and one of the film.", "interface_dipole_eV": "How far joining raises the film's levels against the substrate's, from where a common vacuum level puts them."}, "search": ["the learned potential PET-MAD, with D3's dispersion, relaxed 32 placings, and has a work of separation of 1.57 J/m² for this one", "NiFe₂O₄ ends, before relaxing and in one cell of its face, in FeO₂, Ni₂Fe₂O₄ at 1.5 Å, Fe₂O₄ at 3.0 Å (the cut goes through a plane of Fe₂O₄, and leaves it partly filled, with FeO₂)", "AlInAs₂ ends, before relaxing and in one cell of its face, in AlInAs₂, AlInAs₂ at 2.2 Å", "NiFe₂O₄'s indices are on its ordered cell's axes, and its (100) is the (110) face of its parent spinel", "AlInAs₂'s indices are on its ordered cell's axes, and its (112) is the (110) face of its parent zincblende", "the potential has no spin, and was given Mg in place of Ni and Ga in place of Fe"], "other_endings": [], "bonding": "shortest distance across 1.77 Å (Al–O, the film's atom first); contacts within 1.17 times their covalent radii and 0.7 Å of both atoms' shortest: Al–O 2.1 per nm² at 1.77 Å, In–O 4.1 per nm² at 2.31–2.38 Å, As–Fe 4.1 per nm² at 2.58–2.67 Å, As–Ni 2.1 per nm² at 2.65 Å", "magnetism": ["bulk NiFe₂O₄ is ferrimagnetic, with 1.5 µB on Ni, 4.0 µB on Fe and 3.8 µB on Fe (opposed) and 2.0 µB for each formula unit, which came lowest from 7 collinear starts in VASP's r²SCAN before it was relaxed, by 57 meV for each magnetic atom; longer and non-collinear orders weren't tried, and the real crystal's may differ", "in our DFT code's spheres, which differ from VASP's, its magnetic atoms nearest the interface have 3.4 µB on Fe, against 3.4 µB on Fe at the bare face; inside the slab they have 3.5 to 3.8 µB on Fe and 1.6 µB on Ni", "with spins started as in the bulk, the joined cell has 32.0 µB, and its parts 32.0"], "moments_of_the_structures_atoms_bohr_magnetons": [0.06, 3.33, 0.25, 1.54, 1.54, -3.25, -3.5, 0.04, 0.06, 0.04, 0.06, 0.04, 0.11, 3.68, 3.72, -0.02, 0.1, 1.55, 1.55, -3.53, -3.49, 0.12, 0.06, 0.12, 0.06, 0.04, 0.04, 3.8, 3.8, 0.04, 0.02, 1.55, 1.55, -3.53, -3.53, 0.1, 0.11, 0.1, 0.11, 0.04, 0.04, 3.81, 3.81, 0.04, 0.04, 1.55, 1.55, -3.53, -3.53, 0.11, 0.1, 0.11, 0.1, 0.04, 0.04, 3.81, 3.81, 0.04, 0.04, 1.55, 1.55, -3.53, -3.53, 0.11, 0.11, 0.1, 0.11, 0.04, 0.04, 3.81, 3.81, 0.04, 0.04, 1.55, 1.55, -3.53, -3.53, 0.1, 0.1, 0.1, 0.11, 0.03, 0.04, 3.8, 3.8, 0.04, 0.05, 1.55, 1.54, -3.54, -3.52, 0.11, 0.06, 0.09, 0.07, 0.05, 0.02, 3.71, 3.71, 0.1, 0.09, 1.52, 1.53, -3.32, -3.43, 0.02, 0.11, -0.0, -0.0, 0.16, 3.43, 0.07, -0.0, 0.0, 0.0, 0.0, 0.0, -0.0, 0.0, 0.0, 0.0, 0.0, 0.0, -0.0, 0.0, 0.0, -0.0, 0.0, -0.0, 0.0, 0.0, 0.0, 0.0, -0.0, 0.0, 0.0, 0.0, 0.0, 0.0, -0.0, 0.0, 0.0, -0.0, 0.0, -0.0, 0.0, 0.0, 0.01, 0.01, -0.01, 0.01, 0.02, 0.05, 0.01, 0.0, 0.03], "structure": {"cell_A": [[5.865, 0.0, 0.0], [0.0, 8.24, 0.0], [0.0, 0.0, 60.48]], "symbols": "O Fe O Ni Ni Fe Fe O O O O O O Fe Fe O O Ni Ni Fe Fe O O O O O O Fe Fe O O Ni Ni Fe Fe O O O O O O Fe Fe O O Ni Ni Fe Fe O O O O O O Fe Fe O O Ni Ni Fe Fe O O O O O O Fe Fe O O Ni Ni Fe Fe O O O O O O Fe Fe O O Ni Ni Fe Fe O O O O O O Fe Fe O O Ni Ni Fe Fe O O O O O Fe O As In Al As As In Al As As In Al As As In Al As As In Al As As In Al As As In Al As As In Al As As In Al As As In Al As As In Al As", "substrate_atoms": 112, "positions_from_the_learned_potential_A": [[1.46, 0.15, 7.35], [1.47, 1.89, 7.59], [1.47, 3.67, 7.45], [2.81, 4.22, 8.86], [0.12, 4.22, 8.86], [4.4, 1.18, 9.29], [1.46, 7.28, 8.84], [2.94, 6.17, 8.94], [2.91, 2.11, 8.94], [5.85, 6.17, 8.94], [0.02, 2.11, 8.94], [4.4, 4.18, 10.17], [1.46, 4.0, 10.34], [4.4, 6.18, 10.17], [1.46, 2.09, 10.45], [4.4, 8.12, 10.47], [1.47, 0.17, 10.41], [0.02, 8.2, 11.85], [2.91, 8.2, 11.85], [1.47, 5.12, 11.83], [4.4, 3.23, 11.79], [0.06, 2.06, 11.84], [5.75, 6.16, 11.83], [2.88, 2.06, 11.84], [3.04, 6.16, 11.83], [1.47, 0.07, 13.24], [4.4, 8.17, 13.24], [1.47, 2.06, 13.29], [4.4, 6.18, 13.29], [1.47, 4.05, 13.35], [4.4, 4.19, 13.35], [2.93, 4.12, 14.76], [5.87, 4.12, 14.76], [4.4, 1.01, 14.76], [1.47, 7.23, 14.76], [3.01, 6.16, 14.76], [2.85, 2.08, 14.76], [5.79, 6.16, 14.76], [0.08, 2.08, 14.76], [4.4, 4.19, 16.17], [1.47, 4.05, 16.17], [4.4, 6.18, 16.23], [1.47, 2.06, 16.23], [4.4, 8.17, 16.28], [1.47, 0.07, 16.28], [0.0, 0.0, 17.69], [2.93, 0.0, 17.69], [1.47, 5.13, 17.69], [4.4, 3.11, 17.69], [0.08, 2.04, 17.69], [5.79, 6.2, 17.69], [2.85, 2.04, 17.69], [3.01, 6.2, 17.69], [1.47, 0.07, 19.1], [4.4, 8.17, 19.1], [1.47, 2.06, 19.16], [4.4, 6.18, 19.16], [1.47, 4.05, 19.22], [4.4, 4.19, 19.22], [2.93, 4.12, 20.62], [0.0, 4.12, 20.62], [4.4, 1.01, 20.62], [1.47, 7.23, 20.62], [3.01, 6.16, 20.62], [2.85, 2.08, 20.62], [5.79, 6.16, 20.62], [0.08, 2.08, 20.62], [4.4, 4.19, 22.03], [1.47, 4.05, 22.03], [4.4, 6.18, 22.09], [1.47, 2.06, 22.09], [4.4, 8.17, 22.15], [1.47, 0.07, 22.15], [0.0, 0.0, 23.56], [2.93, 0.0, 23.56], [1.47, 5.13, 23.56], [4.4, 3.11, 23.56], [0.08, 2.04, 23.56], [5.79, 6.2, 23.56], [2.85, 2.04, 23.56], [3.01, 6.2, 23.56], [1.47, 0.07, 24.96], [4.4, 8.17, 24.96], [1.47, 2.06, 25.02], [4.4, 6.18, 25.02], [1.47, 4.05, 25.08], [4.4, 4.19, 25.08], [2.92, 4.11, 26.48], [0.01, 4.1, 26.47], [4.41, 0.99, 26.48], [1.46, 7.31, 26.51], [3.0, 6.19, 26.45], [2.83, 2.05, 26.54], [5.79, 6.19, 26.47], [0.11, 2.05, 26.49], [4.4, 4.26, 27.83], [1.45, 4.01, 27.98], [4.39, 6.23, 27.83], [1.46, 2.06, 28.09], [4.39, 8.15, 28.02], [1.45, 0.04, 28.11], [5.8, 0.03, 29.51], [2.95, 0.0, 29.4], [1.4, 5.11, 29.45], [4.44, 3.03, 29.2], [0.03, 1.98, 29.32], [5.73, 6.2, 29.35], [2.91, 2.02, 29.47], [2.97, 6.15, 29.24], [4.15, 7.6, 31.01], [4.31, 5.77, 30.56], [4.42, 3.98, 30.83], [1.45, 4.66, 53.13], [2.59, 6.85, 52.36], [2.57, 2.68, 52.32], [1.25, 0.75, 52.95], [4.46, 2.62, 50.8], [0.1, 4.76, 50.85], [0.08, 0.66, 50.79], [4.49, 6.92, 50.6], [1.52, 0.57, 48.75], [2.99, 2.73, 48.62], [2.99, 6.84, 48.62], [1.49, 4.88, 48.59], [4.46, 6.77, 46.65], [0.07, 0.68, 46.57], [0.08, 4.8, 46.57], [4.47, 2.83, 46.48], [1.53, 4.72, 44.57], [3.01, 6.87, 44.48], [3.01, 2.75, 44.49], [1.53, 0.79, 44.4], [4.46, 2.68, 42.49], [0.07, 4.83, 42.4], [0.08, 0.71, 42.41], [4.47, 6.98, 42.32], [1.53, 0.63, 40.41], [3.01, 2.78, 40.32], [3.01, 6.9, 40.32], [1.53, 4.94, 40.24], [4.46, 6.83, 38.33], [0.07, 0.74, 38.24], [0.08, 4.86, 38.24], [4.47, 2.89, 38.15], [1.49, 4.76, 36.21], [2.93, 6.92, 36.24], [3.03, 2.84, 36.14], [1.55, 0.88, 36.09], [4.4, 2.69, 34.09], [0.03, 4.82, 33.98], [0.09, 0.8, 34.1], [4.55, 7.05, 34.23], [1.28, 0.7, 31.98], [2.83, 2.82, 31.92], [3.04, 7.4, 32.41], [1.7, 5.17, 31.93]], "relaxed_positions_A": [[1.46, 0.15, 7.35], [1.47, 1.89, 7.59], [1.47, 3.67, 7.45], [2.81, 4.22, 8.86], [0.12, 4.22, 8.86], [4.4, 1.18, 9.29], [1.46, 7.28, 8.84], [2.94, 6.17, 8.94], [2.91, 2.11, 8.94], [5.85, 6.17, 8.94], [0.02, 2.11, 8.94], [4.4, 4.18, 10.17], [1.46, 4.0, 10.34], [4.4, 6.18, 10.17], [1.46, 2.09, 10.45], [4.4, 8.12, 10.47], [1.47, 0.17, 10.41], [0.02, 8.2, 11.85], [2.91, 8.2, 11.85], [1.47, 5.12, 11.83], [4.4, 3.23, 11.79], [0.06, 2.06, 11.84], [5.75, 6.16, 11.83], [2.88, 2.06, 11.84], [3.04, 6.16, 11.83], [1.47, 0.07, 13.24], [4.4, 8.17, 13.24], [1.47, 2.06, 13.29], [4.4, 6.18, 13.29], [1.47, 4.05, 13.35], [4.4, 4.19, 13.35], [2.93, 4.12, 14.76], [5.87, 4.12, 14.76], [4.4, 1.01, 14.76], [1.47, 7.23, 14.76], [3.01, 6.16, 14.76], [2.85, 2.08, 14.76], [5.79, 6.16, 14.76], [0.08, 2.08, 14.76], [4.4, 4.19, 16.17], [1.47, 4.05, 16.17], [4.4, 6.18, 16.23], [1.47, 2.06, 16.23], [4.4, 8.17, 16.28], [1.47, 0.07, 16.28], [0.0, 0.0, 17.69], [2.93, 0.0, 17.69], [1.47, 5.13, 17.69], [4.4, 3.11, 17.69], [0.08, 2.04, 17.69], [5.79, 6.2, 17.69], [2.85, 2.04, 17.69], [3.01, 6.2, 17.69], [1.47, 0.07, 19.1], [4.4, 8.17, 19.1], [1.47, 2.06, 19.16], [4.4, 6.18, 19.16], [1.47, 4.05, 19.22], [4.4, 4.19, 19.22], [2.93, 4.12, 20.62], [0.0, 4.12, 20.62], [4.4, 1.01, 20.62], [1.47, 7.23, 20.62], [3.01, 6.16, 20.62], [2.85, 2.08, 20.62], [5.79, 6.16, 20.62], [0.08, 2.08, 20.62], [4.4, 4.19, 22.03], [1.47, 4.05, 22.03], [4.4, 6.18, 22.09], [1.47, 2.06, 22.09], [4.4, 8.17, 22.15], [1.47, 0.07, 22.15], [0.0, 0.0, 23.56], [2.93, 0.0, 23.56], [1.47, 5.13, 23.56], [4.4, 3.11, 23.56], [0.08, 2.04, 23.56], [5.79, 6.2, 23.56], [2.85, 2.04, 23.56], [3.01, 6.2, 23.56], [1.47, 0.07, 24.96], [4.4, 8.17, 24.96], [1.47, 2.06, 25.02], [4.4, 6.18, 25.02], [1.47, 4.05, 25.08], [4.4, 4.19, 25.08], [2.93, 4.11, 26.48], [0.02, 4.11, 26.48], [4.42, 1.03, 26.49], [1.45, 7.27, 26.51], [2.99, 6.18, 26.44], [2.86, 2.07, 26.52], [5.79, 6.18, 26.47], [0.11, 2.07, 26.48], [4.42, 4.21, 27.85], [1.49, 4.02, 27.94], [4.35, 6.2, 27.9], [1.51, 2.06, 28.11], [4.43, 8.19, 28.05], [1.49, 0.07, 28.09], [5.88, 0.06, 29.5], [2.97, -0.05, 29.42], [1.5, 5.21, 29.34], [4.45, 3.06, 29.3], [0.05, 2.02, 29.33], [5.84, 6.27, 29.3], [2.92, 1.99, 29.55], [2.99, 6.2, 29.24], [4.12, 7.56, 31.05], [4.9, 5.8, 30.88], [4.28, 4.09, 30.85], [1.27, 4.63, 53.09], [2.41, 6.82, 52.32], [2.39, 2.64, 52.28], [1.07, 0.72, 52.91], [4.28, 2.59, 50.76], [-0.08, 4.73, 50.81], [-0.1, 0.63, 50.75], [4.31, 6.89, 50.56], [1.34, 0.54, 48.71], [2.81, 2.7, 48.58], [2.82, 6.81, 48.58], [1.32, 4.85, 48.55], [4.29, 6.74, 46.62], [-0.1, 0.65, 46.53], [-0.1, 4.77, 46.53], [4.29, 2.8, 46.44], [1.36, 4.69, 44.53], [2.83, 6.84, 44.45], [2.83, 2.72, 44.45], [1.36, 0.76, 44.36], [4.29, 2.65, 42.45], [-0.1, 4.8, 42.36], [-0.1, 0.68, 42.37], [4.29, 6.95, 42.28], [1.36, 0.6, 40.37], [2.83, 2.75, 40.28], [2.83, 6.87, 40.29], [1.36, 4.91, 40.2], [4.29, 6.8, 38.29], [-0.1, 0.71, 38.2], [-0.1, 4.83, 38.2], [4.29, 2.86, 38.12], [1.35, 4.71, 36.2], [2.75, 6.9, 36.2], [2.87, 2.77, 36.09], [1.34, 0.85, 36.01], [4.18, 2.64, 33.99], [-0.15, 4.74, 34.04], [-0.11, 0.73, 34.0], [4.35, 6.98, 34.17], [1.11, 0.62, 31.84], [2.6, 2.79, 31.77], [2.87, 7.3, 32.28], [1.42, 5.19, 31.93]], "largest_force_eV_per_A": 0.049}, "notes_on_the_results": {"warnings": ["NiFe₂O₄'s bare levels, and so the dipole, are those of its partly filled plane, and may be far from a real surface's. So may the line-up, where the crystals hardly bond."]}, "run_times": ["structure search with the learned potential PET-MAD and D3 (156 atoms): 429 s on 16 vCPUs (AMD EPYC).", "r²SCAN+rVV10 potentials and edges of a bulk crystal in our DFT code, 2 runs (4 to 14 atoms): 4 to 14 s each on 16 vCPUs (AMD EPYC).", "HSE06 band edges of a bulk crystal in our DFT code, 2 runs (4 to 14 atoms): 7 to 34 s each on 16 vCPUs (AMD EPYC).", "r²SCAN+rVV10 relaxation of a slab in our DFT code, 4 runs (44 to 156 atoms): 33 to 3,753 s each on 16 vCPUs (AMD EPYC).", "r²SCAN+rVV10 single point of a slab in our DFT code (156 atoms): 1,003 s on 60 vCPUs (Intel Xeon).", "r²SCAN+rVV10 single point of a slab in our DFT code, 2 runs (44 to 112 atoms): 53 to 192 s each on 16 vCPUs (AMD EPYC, Intel Xeon)."]}